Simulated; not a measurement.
{"material": "Fm-3m Au(100) on Pnma Sn₂S₃(001)", "family": "metals on semiconductors and insulators", "design": {"substrate": "Sn2S3", "film": "Au", "fit": 1}, "method": "One abrupt interface between two stoichiometric slabs in vacuum, at 0 K, with the film strained to the substrate. Indices are on the axes of each space group's standard setting. Each crystal was relaxed beforehand in r²SCAN+rVV10 in VASP. The learned potential PET-MAD ranked its faces and endings, and with D3 chose the arrangement, and but for magnetic metals and some other magnets set the film's thinning and inner displacements and each slab's far face, which DFT holds as they are. r²SCAN+rVV10 in our DFT code (PAW, 480 eV, dipole correction) relaxed up to 6 Å on each side of the interface, and the same atoms of each slab alone, for up to three pairs of endings. The values are those of the pair with the highest work of separation less the cost of its two cuts, which is the potential's less what the bare slabs gain in DFT. Band edges are those of the unstrained bulk crystals in HSE06, plus any spin–orbit shift from r²SCAN in VASP, lined up by the atoms' potentials in each slab's middle, and followed to the interface along any field there.", "check_against_measurements": {"summary": "The barriers were compared with published measurements on 249 pairs, whatever face was measured and with a pair's two barriers related by its measured gap, and were 0.45 eV off for electrons and 0.53 for holes (root mean square), with the largest misses on wide gaps. Their differences between two substrates under one metal beat predicting none, though for electrons only narrowly without the gaps of over 5 eV, but those between two metals on one substrate didn't: they were 0.44 eV off against 0.38, though 70% of those measured at 0.2 eV or more had the right sign. The works were compared with those of 62 pairs, mostly from liquid drops on ceramics or glass and then raised by 28% (the median by which the solid metals' calculated surface energies exceed their liquids' measured surface tensions), and were 0.76 J/m² too high on average, most of all on nitrides, SiC and diamond, and their differences were worse than predicting none (1.04 against 0.54 J/m²). The dipole is unchecked. Where two metals' barriers were calculated to differ by 0.65 eV or more, the measured difference was typically a third of that, so a ranking of metals is the calculation's, and may not hold in real contacts. The 25 electron barriers that were calculated at 0.6 eV or less, with 1.5 eV or more for holes, were 0.5 eV too low on average. About a fifth of the library was added after this comparison: most of its magnets, ordered alloys and semimetals, every crystal of over 24 atoms, and those with Pr, Nd or a noble gas. Eleven electron barriers with those metals, seven of them Cr's, were then 0.77 eV off, or 0.43 without Cr on BN, which was 2.2 eV too low. Three more were stopped unfinished.", "properties": {"electron barrier": {"bar": "missed, with an error in a change of substrate of 0.63 eV, against a bar of 0.40 and 1.31 for predicting no change", "least_change_taken_as_resolved": "0.65 eV"}, "hole barrier": {"bar": "missed, with an error in a change of substrate of 0.80 eV, against a bar of 0.40 and 1.71 for predicting no change", "least_change_taken_as_resolved": "0.8 eV"}}, "failed": {"a barrier's change between two metals on one substrate": "an error of 0.44 eV, against a bar of 0.40 and 0.38 for predicting no change", "work of separation": "an error in a change of 1.04 J/m², against a bar of 0.45 and 0.54 for predicting no change"}}, "warnings": ["Nothing tests how far the two crystals would react in time, or whether this interface could be grown. Other faces, endings or oxygen contents can give very different values."], "caution": "Some of these results are doubtful; see the notes after them.", "substrate": {"formula": "Sn2S3", "space_group": "Pnma", "lattice_lengths_A": [8.954, 3.755, 14.103], "face": "(001)", "cells_in_the_ending": 1, "outer_planes_before_relaxing": "S, Sn at 0.6 Å, S at 1.5 Å, Sn at 2.3 Å", "on_the_relaxed_bare_face": "each element's outermost atom lies at a depth of 0.0 Å for S and 0.7 Å for Sn", "hse06_gap_eV": 1.22, "r2scan_rvv10_gap_without_spin_orbit_coupling_eV": 0.81, "spin_orbit_coupling_included": true, "bare_ionisation_energy_eV": 5.61, "bare_electron_affinity_eV": 4.39}, "film": {"formula": "Au", "space_group": "Fm-3m", "lattice_lengths_A": [4.112, 4.112, 4.112], "face": "(100)", "cells_in_the_ending": 1, "outer_planes_before_relaxing": "Au, Au at 2.1 Å", "note": "The lattice lengths are the unstrained crystal's, and the bare levels the strained film's.", "bare_work_function_eV": 5.17}, "fit": "12 cells of Au(100) on 3 of Sn₂S₃(001), with [011] along [100], in 100.9 Å² and 192 atoms; the film is strained by +2.7% and −3.1% in the plane and +0.1% along its normal", "values": {"electron_barrier_eV": 0.42, "hole_barrier_eV": 0.8, "work_of_separation_J_per_m2": 0.73, "shortest_distance_across_A": 2.39, "interface_dipole_eV": 0.36}, "standard_errors": {}, "definitions": {"electron_barrier_eV": "The substrate's conduction edge less the Fermi level.", "hole_barrier_eV": "The Fermi level less the substrate's valence edge.", "work_of_separation_J_per_m2": "The energy to part the interface into two relaxed slabs, with the film still strained.", "shortest_distance_across_A": "The shortest distance between an atom of the substrate and one of the film.", "interface_dipole_eV": "How far joining raises the film's levels against the substrate's, from where a common vacuum level puts them."}, "search": ["the learned potential PET-MAD, with D3's dispersion, relaxed 32 placings, and has a work of separation of 0.77 J/m² for this one", "Sn₂S₃ ends, before relaxing and in one cell of its face, in S, Sn at 0.6 Å, S at 1.5 Å, Sn at 2.3 Å"], "other_endings": [], "bonding": "shortest distance across 2.39 Å (Au–S, the film's atom first); contacts within 1.17 times their covalent radii and 0.7 Å of both atoms' shortest: Au–S 4.0 per nm² at 2.39–2.57 Å, Au–Sn 4.0 per nm² at 2.77–2.93 Å", "structure": {"cell_A": [[0.0, 8.954, 0.0], [-11.266, 0.0, 0.0], [0.0, 0.0, 53.76]], "symbols": "S Sn S Sn S S Sn S Sn S S Sn S Sn S S Sn S Sn S S Sn S Sn S S Sn S Sn S S Sn S Sn S S Sn S Sn S S Sn S Sn S S Sn S Sn S S Sn S Sn S S Sn S Sn S S Sn S Sn S S Sn S Sn S S Sn S Sn S S Sn S Sn S S Sn S Sn S S Sn S Sn S S Sn S Sn S S Sn S Sn S S Sn S Sn S S Sn S Sn S S Sn S Sn S S Sn S Sn S Au Au Au Au Au Au Au Au Au Au Au Au Au Au Au Au Au Au Au Au Au Au Au Au Au Au Au Au Au Au Au Au Au Au Au Au Au Au Au Au Au Au Au Au Au Au Au Au Au Au Au Au Au Au Au Au Au Au Au Au Au Au Au Au Au Au Au Au Au Au Au Au", "substrate_atoms": 120, "positions_from_the_learned_potential_A": [[-4.7, 7.04, 7.27], [-6.57, 8.74, 7.98], [-6.58, 4.22, 8.74], [-4.7, 5.85, 9.48], [-4.7, 1.44, 10.25], [-6.57, 7.45, 10.28], [-6.57, 3.03, 11.0], [-4.69, 4.66, 11.77], [-4.69, 0.17, 12.65], [-6.57, 1.92, 13.27], [-6.57, 6.39, 14.33], [-4.69, 4.65, 14.95], [-4.69, 0.18, 15.82], [-6.57, 7.49, 16.59], [-6.57, 3.02, 17.27], [-4.69, 5.93, 17.38], [-4.69, 1.46, 18.06], [-6.57, 8.78, 18.83], [-6.57, 4.31, 19.7], [-4.69, 2.56, 20.32], [-4.69, 7.04, 21.38], [-6.57, 8.78, 22.0], [-6.57, 4.3, 22.88], [-4.69, 5.94, 23.64], [-4.69, 1.45, 24.32], [-6.57, 7.5, 24.43], [-6.57, 3.01, 25.11], [-4.69, 4.65, 25.88], [-4.69, 0.17, 26.75], [-6.57, 1.92, 27.37], [-6.57, 6.39, 28.44], [-4.69, 4.65, 29.05], [-4.7, 0.2, 29.9], [-6.57, 7.55, 30.67], [-6.54, 3.04, 31.27], [-4.69, 5.97, 31.52], [-4.69, 1.42, 32.12], [-6.6, 8.82, 32.96], [-6.56, 4.65, 33.48], [-4.7, 2.78, 34.24], [-0.94, 7.04, 7.27], [-2.82, 8.74, 7.98], [-2.82, 4.22, 8.74], [-0.94, 5.85, 9.48], [-0.94, 1.44, 10.25], [-2.82, 7.45, 10.28], [-2.82, 3.03, 11.0], [-0.94, 4.66, 11.77], [-0.94, 0.17, 12.65], [-2.82, 1.92, 13.27], [-2.82, 6.39, 14.33], [-0.94, 4.65, 14.95], [-0.94, 0.18, 15.82], [-2.82, 7.49, 16.59], [-2.82, 3.02, 17.27], [-0.94, 5.93, 17.38], [-0.94, 1.46, 18.06], [-2.82, 8.78, 18.83], [-2.82, 4.31, 19.7], [-0.94, 2.56, 20.32], [-0.94, 7.04, 21.38], [-2.82, 8.78, 22.0], [-2.82, 4.3, 22.88], [-0.94, 5.94, 23.64], [-0.94, 1.45, 24.32], [-2.82, 7.5, 24.43], [-2.82, 3.01, 25.11], [-0.94, 4.65, 25.88], [-0.94, 0.17, 26.75], [-2.82, 1.92, 27.37], [-2.82, 6.39, 28.44], [-0.94, 4.65, 29.05], [-0.95, 0.2, 29.87], [-2.82, 7.55, 30.67], [-2.85, 3.05, 31.27], [-0.96, 5.98, 31.53], [-0.92, 1.5, 32.04], [-2.79, 8.82, 32.96], [-2.84, 4.65, 33.49], [-0.9, 2.94, 34.1], [-8.45, 7.04, 7.27], [-10.33, 8.74, 7.98], [-10.33, 4.22, 8.74], [-8.45, 5.85, 9.48], [-8.45, 1.44, 10.25], [-10.33, 7.45, 10.28], [-10.33, 3.03, 11.0], [-8.45, 4.66, 11.77], [-8.45, 0.17, 12.65], [-10.33, 1.92, 13.27], [-10.33, 6.39, 14.33], [-8.45, 4.65, 14.95], [-8.45, 0.18, 15.82], [-10.33, 7.49, 16.59], [-10.33, 3.02, 17.27], [-8.45, 5.93, 17.38], [-8.45, 1.46, 18.06], [-10.33, 8.78, 18.83], [-10.33, 4.31, 19.7], [-8.45, 2.56, 20.32], [-8.45, 7.04, 21.38], [-10.33, 8.78, 22.0], [-10.33, 4.3, 22.88], [-8.45, 5.94, 23.64], [-8.45, 1.45, 24.32], [-10.33, 7.5, 24.43], [-10.33, 3.01, 25.11], [-8.45, 4.65, 25.88], [-8.45, 0.17, 26.75], [-10.33, 1.92, 27.37], [-10.33, 6.39, 28.44], [-8.45, 4.65, 29.05], [-8.44, 0.19, 29.87], [-10.33, 7.56, 30.67], [-10.33, 3.07, 31.19], [-8.44, 5.97, 31.53], [-8.47, 1.5, 32.04], [-10.33, 8.84, 32.93], [-10.33, 4.77, 33.57], [-8.49, 2.93, 34.1], [-1.93, 0.83, 46.49], [-3.34, 8.29, 44.44], [-1.93, 0.83, 42.37], [-3.34, 8.28, 40.33], [-1.95, 0.78, 38.29], [-3.32, 8.3, 36.08], [-10.38, 0.83, 46.49], [-0.52, 8.29, 44.44], [-10.38, 0.83, 42.37], [-0.52, 8.29, 40.32], [-10.37, 0.78, 38.29], [-0.51, 8.2, 36.15], [-7.56, 0.83, 46.49], [-8.97, 8.29, 44.44], [-7.56, 0.83, 42.37], [-8.97, 8.29, 40.33], [-7.54, 0.78, 38.29], [-8.96, 8.21, 36.15], [-4.75, 0.83, 46.49], [-6.16, 8.29, 44.44], [-4.75, 0.83, 42.37], [-6.15, 8.28, 40.33], [-4.74, 0.77, 38.29], [-6.15, 8.31, 36.07], [-1.93, 3.81, 46.49], [-3.34, 2.32, 44.44], [-1.93, 3.82, 42.37], [-3.34, 2.36, 40.29], [-1.93, 3.84, 38.16], [-3.31, 2.19, 36.28], [-10.38, 3.81, 46.49], [-0.52, 2.32, 44.44], [-10.38, 3.82, 42.37], [-0.52, 2.34, 40.3], [-10.37, 3.8, 38.17], [-0.51, 2.05, 36.27], [-7.56, 3.81, 46.49], [-8.97, 2.32, 44.44], [-7.56, 3.82, 42.37], [-8.96, 2.34, 40.3], [-7.55, 3.85, 38.16], [-8.96, 2.07, 36.27], [-4.75, 3.81, 46.49], [-6.16, 2.32, 44.44], [-4.75, 3.82, 42.37], [-6.14, 2.36, 40.29], [-4.74, 3.9, 38.17], [-6.16, 2.21, 36.29], [-1.93, 6.8, 46.49], [-3.34, 5.3, 44.44], [-1.93, 6.8, 42.37], [-3.34, 5.31, 40.29], [-1.93, 6.8, 38.25], [-3.31, 5.48, 36.1], [-10.38, 6.8, 46.49], [-0.52, 5.3, 44.44], [-10.38, 6.8, 42.37], [-0.52, 5.28, 40.3], [-10.37, 6.78, 38.29], [-0.5, 5.41, 36.15], [-7.56, 6.8, 46.49], [-8.97, 5.3, 44.44], [-7.56, 6.8, 42.37], [-8.96, 5.29, 40.3], [-7.55, 6.8, 38.25], [-8.98, 5.41, 36.14], [-4.75, 6.8, 46.49], [-6.16, 5.3, 44.44], [-4.75, 6.8, 42.37], [-6.15, 5.31, 40.29], [-4.74, 6.83, 38.19], [-6.17, 5.49, 36.09]], "relaxed_positions_A": [[-4.7, 7.04, 7.27], [-6.57, 8.74, 7.98], [-6.58, 4.22, 8.74], [-4.7, 5.85, 9.48], [-4.7, 1.44, 10.25], [-6.57, 7.45, 10.28], [-6.57, 3.03, 11.0], [-4.69, 4.66, 11.77], [-4.69, 0.17, 12.65], [-6.57, 1.92, 13.27], [-6.57, 6.39, 14.33], [-4.69, 4.65, 14.95], [-4.69, 0.18, 15.82], [-6.57, 7.49, 16.59], [-6.57, 3.02, 17.27], [-4.69, 5.93, 17.38], [-4.69, 1.46, 18.06], [-6.57, 8.78, 18.83], [-6.57, 4.31, 19.7], [-4.69, 2.56, 20.32], [-4.69, 7.04, 21.38], [-6.57, 8.78, 22.0], [-6.57, 4.3, 22.88], [-4.69, 5.94, 23.64], [-4.69, 1.45, 24.32], [-6.57, 7.5, 24.43], [-6.57, 3.01, 25.11], [-4.69, 4.65, 25.88], [-4.69, 0.17, 26.75], [-6.57, 1.92, 27.37], [-6.57, 6.39, 28.44], [-4.69, 4.65, 29.05], [-4.7, 0.18, 29.87], [-6.58, 7.54, 30.68], [-6.54, 3.02, 31.25], [-4.7, 5.97, 31.5], [-4.7, 1.42, 32.1], [-6.61, 8.82, 32.93], [-6.56, 4.63, 33.54], [-4.71, 2.75, 34.25], [-0.94, 7.04, 7.27], [-2.82, 8.74, 7.98], [-2.82, 4.22, 8.74], [-0.94, 5.85, 9.48], [-0.94, 1.44, 10.25], [-2.82, 7.45, 10.28], [-2.82, 3.03, 11.0], [-0.94, 4.66, 11.77], [-0.94, 0.17, 12.65], [-2.82, 1.92, 13.27], [-2.82, 6.39, 14.33], [-0.94, 4.65, 14.95], [-0.94, 0.18, 15.82], [-2.82, 7.49, 16.59], [-2.82, 3.02, 17.27], [-0.94, 5.93, 17.38], [-0.94, 1.46, 18.06], [-2.82, 8.78, 18.83], [-2.82, 4.31, 19.7], [-0.94, 2.56, 20.32], [-0.94, 7.04, 21.38], [-2.82, 8.78, 22.0], [-2.82, 4.3, 22.88], [-0.94, 5.94, 23.64], [-0.94, 1.45, 24.32], [-2.82, 7.5, 24.43], [-2.82, 3.01, 25.11], [-0.94, 4.65, 25.88], [-0.94, 0.17, 26.75], [-2.82, 1.92, 27.37], [-2.82, 6.39, 28.44], [-0.94, 4.65, 29.05], [-0.95, 0.16, 29.84], [-2.81, 7.54, 30.68], [-2.86, 3.02, 31.25], [-0.96, 5.96, 31.52], [-0.91, 1.52, 32.0], [-2.79, 8.82, 32.93], [-2.85, 4.63, 33.55], [-0.89, 2.95, 34.09], [-8.45, 7.04, 7.27], [-10.33, 8.74, 7.98], [-10.33, 4.22, 8.74], [-8.45, 5.85, 9.48], [-8.45, 1.44, 10.25], [-10.33, 7.45, 10.28], [-10.33, 3.03, 11.0], [-8.45, 4.66, 11.77], [-8.45, 0.17, 12.65], [-10.33, 1.92, 13.27], [-10.33, 6.39, 14.33], [-8.45, 4.65, 14.95], [-8.45, 0.18, 15.82], [-10.33, 7.49, 16.59], [-10.33, 3.02, 17.27], [-8.45, 5.93, 17.38], [-8.45, 1.46, 18.06], [-10.33, 8.78, 18.83], [-10.33, 4.31, 19.7], [-8.45, 2.56, 20.32], [-8.45, 7.04, 21.38], [-10.33, 8.78, 22.0], [-10.33, 4.3, 22.88], [-8.45, 5.94, 23.64], [-8.45, 1.45, 24.32], [-10.33, 7.5, 24.43], [-10.33, 3.01, 25.11], [-8.45, 4.65, 25.88], [-8.45, 0.17, 26.75], [-10.33, 1.92, 27.37], [-10.33, 6.39, 28.44], [-8.45, 4.65, 29.05], [-8.44, 0.16, 29.84], [-10.33, 7.54, 30.68], [-10.33, 3.0, 31.09], [-8.44, 5.96, 31.52], [-8.48, 1.51, 32.0], [-10.33, 8.84, 32.91], [-10.33, 4.84, 33.69], [-8.52, 2.94, 34.09], [-1.92, 0.84, 46.48], [-3.33, 8.3, 44.43], [-1.92, 0.84, 42.36], [-3.33, 8.3, 40.34], [-1.94, 0.8, 38.3], [-3.33, 8.33, 36.13], [-10.37, 0.84, 46.48], [-0.52, 8.3, 44.43], [-10.37, 0.84, 42.36], [-0.52, 8.31, 40.33], [-10.37, 0.79, 38.29], [-0.51, 8.22, 36.16], [-7.55, 0.84, 46.48], [-8.97, 8.3, 44.43], [-7.55, 0.84, 42.36], [-8.96, 8.31, 40.34], [-7.53, 0.8, 38.3], [-8.96, 8.23, 36.16], [-4.74, 0.84, 46.48], [-6.15, 8.3, 44.43], [-4.74, 0.84, 42.36], [-6.14, 8.3, 40.34], [-4.74, 0.8, 38.3], [-6.14, 8.34, 36.13], [-1.92, 3.82, 46.48], [-3.33, 2.33, 44.43], [-1.92, 3.83, 42.36], [-3.33, 2.37, 40.29], [-1.92, 3.86, 38.17], [-3.29, 2.23, 36.3], [-10.37, 3.82, 46.48], [-0.52, 2.33, 44.43], [-10.37, 3.83, 42.36], [-0.52, 2.35, 40.3], [-10.37, 3.81, 38.17], [-0.5, 2.07, 36.28], [-7.55, 3.82, 46.48], [-8.97, 2.33, 44.43], [-7.55, 3.83, 42.36], [-8.96, 2.35, 40.3], [-7.55, 3.86, 38.18], [-8.96, 2.08, 36.28], [-4.74, 3.82, 46.48], [-6.15, 2.33, 44.43], [-4.74, 3.83, 42.36], [-6.14, 2.37, 40.29], [-4.74, 3.91, 38.18], [-6.17, 2.24, 36.3], [-1.92, 6.81, 46.48], [-3.33, 5.31, 44.43], [-1.92, 6.81, 42.36], [-3.33, 5.31, 40.3], [-1.92, 6.82, 38.28], [-3.32, 5.51, 36.14], [-10.37, 6.81, 46.48], [-0.52, 5.31, 44.43], [-10.37, 6.81, 42.36], [-0.51, 5.28, 40.3], [-10.37, 6.8, 38.31], [-0.5, 5.44, 36.18], [-7.55, 6.81, 46.48], [-8.97, 5.31, 44.43], [-7.55, 6.81, 42.36], [-8.96, 5.28, 40.3], [-7.55, 6.82, 38.28], [-8.97, 5.44, 36.18], [-4.74, 6.81, 46.48], [-6.15, 5.31, 44.43], [-4.74, 6.81, 42.36], [-6.14, 5.31, 40.3], [-4.74, 6.85, 38.24], [-6.15, 5.52, 36.14]], "largest_force_eV_per_A": 0.012}, "notes_on_the_results": {"known_limit": "Against measurements of liquid metals on crystals with a gap, this method's works of separation did worse than predicting no change. They are those of ideal, clean faces, and can be many times the measured ones, above all on diamond, SiC and nitrides. "}, "run_times": ["structure search with the learned potential PET-MAD and D3 (192 atoms): 296 s on 16 vCPUs (AMD EPYC).", "r²SCAN+rVV10 potentials and edges of a bulk crystal in our DFT code (20 atoms): 20 s on 16 vCPUs (AMD EPYC).", "HSE06 band edges of a bulk crystal in our DFT code (20 atoms): 7 s on 60 vCPUs (AMD EPYC).", "r²SCAN+rVV10 relaxation of a slab in our DFT code, 3 runs (72 to 192 atoms): 67 to 594 s each on 16 vCPUs (AMD EPYC).", "r²SCAN+rVV10 single point of a slab in our DFT code (192 atoms): 403 s on 60 vCPUs (AMD EPYC).", "r²SCAN+rVV10 single point of a slab in our DFT code, 2 runs (72 to 120 atoms): 119 to 348 s each on 16 vCPUs (AMD EPYC)."]}